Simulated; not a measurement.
{"subject": "Diffusion of O along the Σ3 (112)[1-10] symmetric tilt boundary of Al (fcc)", "series": ["Solutes and the host's own atoms diffusing along the Σ3 (112)[1-10] symmetric tilt boundary of Al (fcc), in which the moving element changes", "Diffusion of O along grain boundaries of Al (fcc), in which the boundary changes", "Diffusion of O along the Σ3 (112)[1-10] symmetric tilt boundary of metals, in which the host changes"], "method": "Plane-wave PAW r²SCAN, at a cutoff of 540 eV, with no spin–orbit coupling, zero-point energy, tunnelling or entropy. The periodic cell has 128 sites and one defect, 8.9 Å from its images. Its size is fixed, as are the atoms at its second boundary, 13.4 Å away. The perfect crystal's cell has 108 sites, and meshes that are about as dense. A learned potential proposed the defect's forms and the hops between them, some of several atoms at once, within about 4.5 Å of the boundary. An optimiser of ours then relaxed on r²SCAN's forces the forms that might be lowest, and the forms and saddles of the lowest routes, aiming at 0.03 eV/Å, on 4 k-points and with a Gaussian smearing of 0.25 eV. Those runs had no spin. Each relaxed hop was traced from end to end, in steps that move no atom by more than about 1 Å, so a short one may have no points but its ends and its top. No frequencies were calculated. Each energy is a single point on 26 k-points, with a search for lower electronic states, extrapolated from a smearing of 0.15 eV. There the program solves a few k-points and interpolates to the rest, and the search's trials take a coarser mesh. The other methods are such single points on r²SCAN's deciding structures, on 26 k-points, scaled to their own volume of Al: PBEsol (510 eV, lengths × 1.0048) and RPBE (510 eV, lengths × 1.0177). Lengths, charges and moments are r²SCAN's. A route is a chain of hops that carries O on without end, at least partly along the named direction, and its migration barrier is its highest point over that defect's lowest form. Each activation energy counts from the lowest state in its own cell, so where the boundary binds the mover it can have a higher one than the crystal and still carry more. An activation energy adds the cost of forming that defect from the lowest state of O in the same cell, with the host's atoms taken from or given to the perfect crystal. O was made to travel only as an interstitial.", "known_errors": "In random cases without a gap, a second search, twice as hard and on another potential, changed the easiest direction's value by 0.03 eV on average (2% of the mean value), and by over 0.1 eV in 4 of 32, and the other direction's by 0.02 eV on average (1% of the mean value), and by over 0.1 eV in 3 of 32. In tests, mostly of metals' grain boundaries, a new search in a cell of about twice the area changed the easiest direction's value by 0.15 eV on average (8% of the mean value), and by over 0.1 eV in 7 of 12, and the other direction's by 0.13 eV on average (6% of the mean value), and by over 0.1 eV in 3 of 11. One ordered boundary or interface at 0 K isn't a real one, which is more disordered and has many routes.", "lab_check": "This sort missed its lab check, of activation energies in metals. Differences between guests in one metal were off by 0.41 eV, or 148% of their measured size. Differences between metals' self-diffusion were off by 0.50 eV, or 54% of their measured size. Most guests' measurements are of the triple product, which includes segregation, and were compared with the route's top over the guest in the perfect crystal. The median of three of our higher-energy boundaries stood for a polycrystal. Each was taken in its easiest direction, though a real polycrystal needs the harder ones too.", "clean_boundary": {"method": "r²SCAN", "crystal": "fcc", "sigma": 3, "disorientation_deg": 60.0, "energy_J_m2": 0.508, "excess_volume_A": 0.34, "work_of_separation_J_m2": 1.65, "roomiest_hole_radius_A": 2.2, "roomiest_hole_radius_in_the_bulk_A": 2.0, "repeat_in_coincidence_cells": 1, "found_by": "A search of 2,424 trials on interatomic potentials, ranked by the learned PET-MAD, varied the grains' slide, the boundary's number of atoms and its repeat, at the crystal's composition. r²SCAN relaxed the lowest candidates, and this is the lowest of those that ended soundly, or the simplest that ties with it."}, "in_the_perfect_crystal": [{"defect": "O on a site", "searched": {"PET-MAD": {"starts": 5, "forms": 1}, "r²SCAN": {"forms": 1}}, "forms": [{"form": "A", "O": {"neighbours_A": {"Al": [1.79, 1.8, 1.8]}, "next_atom_beyond_those_A": 3.31, "Voronoi_volume_A3": 13.9, "from_the_nearest_Al_site_A": 1.72}, "over_the_lowest_form_eV": {"r²SCAN": 0.0}}], "lowest_form_over_the_lowest_state_of_O_here_eV": {"r²SCAN": 0.62, "PBEsol": 0.69, "RPBE": 0.5}}, {"defect": "O as an interstitial", "searched": {"PET-MAD": {"starts": 19, "forms": 1, "paths": 5}, "r²SCAN": {"forms": 1, "paths": 1}}, "forms": [{"form": "A", "O": {"neighbours_A": {"Al": [1.86, 1.86, 1.86, 1.87]}, "next_atom_beyond_those_A": 3.32, "Voronoi_volume_A3": 10.1}, "over_the_lowest_form_eV": {"r²SCAN": 0.0}}], "lowest_form_over_the_lowest_state_of_O_here_eV": {"r²SCAN": 0.0, "PBEsol": 0.0, "RPBE": 0.0}, "main_hops": [{"hop": 1, "between_forms": ["A", "A"], "atoms_that_move_A": [["O", 2.0]], "O_at_the_top": {"neighbours_A": {"Al": [1.8, 1.8, 2.08, 2.08]}, "next_atom_beyond_those_A": 2.84, "Voronoi_volume_A3": 9.9}, "top_over_its_two_ends_eV": {"r²SCAN": [1.24, 1.24]}, "top_over_the_lowest_form_eV": {"r²SCAN": 1.24}}], "lowest_route_in_any_direction": {"hops_in_a_repeat": 2, "repeat_A": 2.83, "highest_hop": 1, "migration_barrier_eV": {"r²SCAN": 1.24, "PBEsol": 1.04, "RPBE": 1.01}}}], "at_the_boundary": [{"defect": "O on a site", "searched": {"PET-MAD": {"starts": 26, "forms": 10}, "r²SCAN": {"forms": 2}}, "forms": [{"form": "A", "O": {"height_A": 2.09, "neighbours_A": {"Al": [1.77, 1.8, 1.82]}, "next_atom_beyond_those_A": 3.2, "Voronoi_volume_A3": 14.4, "from_the_nearest_Al_site_A": 1.53, "Bader_charge_e": -1.83}, "over_the_lowest_form_eV": {"r²SCAN": 0.0}}], "lowest_form_over_the_lowest_state_of_O_here_eV": {"r²SCAN": 0.5, "PBEsol": 0.59, "RPBE": 0.39}}, {"defect": "O as an interstitial", "searched": {"PET-MAD": {"starts": 85, "forms": 37, "paths": 277}, "r²SCAN": {"forms": 36, "paths": 21, "further_tops_looked_at": 56}}, "forms": [{"form": "A", "O": {"height_A": 2.16, "neighbours_A": {"Al": [1.84, 1.89, 1.9, 1.91]}, "next_atom_beyond_those_A": 3.3, "Voronoi_volume_A3": 10.9, "Bader_charge_e": -1.92}, "over_the_lowest_form_eV": {"r²SCAN": 0.0}}, {"form": "B", "O": {"height_A": 1.9, "neighbours_A": {"Al": [1.85, 1.89, 1.9, 1.9]}, "next_atom_beyond_those_A": 3.29, "Voronoi_volume_A3": 10.9}, "over_the_lowest_form_eV": {"r²SCAN": 0.03}}, {"form": "C", "O": {"height_A": 1.41, "neighbours_A": {"Al": [1.86, 1.86, 1.87, 1.91]}, "next_atom_beyond_those_A": 3.32, "Voronoi_volume_A3": 10.6}, "over_the_lowest_form_eV": {"r²SCAN": 0.09}}, {"form": "D", "O": {"height_A": 0.19, "neighbours_A": {"Al": [1.93, 1.94, 1.94, 1.96]}, "next_atom_beyond_those_A": 2.81, "Voronoi_volume_A3": 11.2}, "over_the_lowest_form_eV": {"r²SCAN": 0.18}}, {"form": "E", "O": {"height_A": 1.1, "neighbours_A": {"Al": [1.86, 1.86, 1.87, 1.95]}, "next_atom_beyond_those_A": 3.21, "Voronoi_volume_A3": 10.8, "Bader_charge_e": -1.93}, "over_the_lowest_form_eV": {"r²SCAN": 0.18}}, {"form": "F", "O": {"height_A": 2.49, "neighbours_A": {"Al": [1.9, 1.9, 1.92, 1.95]}, "next_atom_beyond_those_A": 2.97, "Voronoi_volume_A3": 10.8, "Bader_charge_e": -1.92}, "host_atoms_well_off_their_sites": 2, "over_the_lowest_form_eV": {"r²SCAN": 0.25}}, {"form": "G", "O": {"height_A": 0.22, "neighbours_A": {"Al": [1.8, 1.8, 1.8]}, "next_atom_beyond_those_A": 3.05, "Voronoi_volume_A3": 12.4}, "over_the_lowest_form_eV": {"r²SCAN": 0.3}}, {"form": "H", "O": {"height_A": 2.13, "neighbours_A": {"Al": [1.88, 1.88, 1.98, 2.02]}, "next_atom_beyond_those_A": 2.75, "Voronoi_volume_A3": 10.7, "Bader_charge_e": -1.9}, "host_atoms_well_off_their_sites": 4, "over_the_lowest_form_eV": {"r²SCAN": 0.46}}, {"form": "I", "O": {"height_A": 0.9, "neighbours_A": {"Al": [1.87, 1.88, 1.9, 1.91]}, "next_atom_beyond_those_A": 3.13, "Voronoi_volume_A3": 10.7}, "over_the_lowest_form_eV": {"r²SCAN": 0.53}}], "lowest_form_over_the_lowest_state_of_O_here_eV": {"r²SCAN": 0.0, "PBEsol": 0.0, "RPBE": 0.0}, "main_hops": [{"hop": 1, "between_forms": ["G", "D"], "atoms_that_move_A": [["O", 1.63]], "O_at_the_top": {"height_A": 0.53, "neighbours_A": {"Al": [1.82, 1.86, 1.91, 2.37]}, "next_atom_beyond_those_A": 3.04, "Voronoi_volume_A3": 11.4}, "top_over_its_two_ends_eV": {"r²SCAN": [0.25, 0.37]}, "top_over_the_lowest_form_eV": {"r²SCAN": 0.54}}, {"hop": 2, "between_forms": ["H", "I"], "atoms_that_move_A": [["O", 2.31], ["Al", 1.08], ["Al", 1.04], ["Al", 0.85]], "O_at_the_top": {"height_A": 1.15, "neighbours_A": {"Al": [1.82, 1.86, 1.91, 2.23]}, "next_atom_beyond_those_A": 2.79, "Voronoi_volume_A3": 11.0}, "top_over_its_two_ends_eV": {"r²SCAN": [0.39, 0.32]}, "top_over_the_lowest_form_eV": {"r²SCAN": 0.85}}, {"hop": 3, "between_forms": ["F", "B"], "atoms_that_move_A": [["O", 1.87], ["Al", 0.93], ["Al", 0.81]], "O_at_the_top": {"height_A": 1.7, "neighbours_A": {"Al": [1.81, 1.87, 1.91, 2.22]}, "next_atom_beyond_those_A": 3.03, "Voronoi_volume_A3": 11.2, "Bader_charge_e": -1.92}, "top_over_its_two_ends_eV": {"r²SCAN": [0.77, 0.99]}, "top_over_the_lowest_form_eV": {"r²SCAN": 1.03}}, {"hop": 4, "between_forms": ["D", "E"], "atoms_that_move_A": [["O", 2.54]], "O_at_the_top": {"height_A": 1.23, "neighbours_A": {"Al": [1.79, 1.8, 2.03, 2.28]}, "next_atom_beyond_those_A": 2.82, "Voronoi_volume_A3": 11.0}, "top_over_its_two_ends_eV": {"r²SCAN": [0.88, 0.88]}, "top_over_the_lowest_form_eV": {"r²SCAN": 1.06}}, {"hop": 5, "between_forms": ["E", "B"], "atoms_that_move_A": [["O", 1.95]], "O_at_the_top": {"height_A": 1.23, "neighbours_A": {"Al": [1.82, 1.86, 1.91, 2.33]}, "next_atom_beyond_those_A": 2.89, "Voronoi_volume_A3": 11.1}, "top_over_its_two_ends_eV": {"r²SCAN": [0.93, 1.09]}, "top_over_the_lowest_form_eV": {"r²SCAN": 1.12}}], "lowest_route_along_[1-10]": {"hops_in_a_repeat": 2, "repeat_A": {"[1-10]": 2.82, "[11-1]": 0.0}, "highest_hop": 1, "migration_barrier_eV": {"r²SCAN": 0.54, "PBEsol": 0.39, "RPBE": 0.38}}, "lowest_route_along_[11-1]": {"hops_in_a_repeat": 6, "repeat_A": {"[1-10]": 5.65, "[11-1]": 6.92}, "highest_hop": 5, "migration_barrier_eV": {"r²SCAN": 1.12, "PBEsol": 0.93, "RPBE": 0.9}}}], "result": {"in the perfect crystal": {"carried_in_r²SCAN_by": "O as an interstitial", "activation_energy_eV": {"r²SCAN": 1.24, "PBEsol": 1.04, "RPBE": 1.01}}, "along [1-10]": {"carried_in_r²SCAN_by": "O as an interstitial", "activation_energy_eV": {"r²SCAN": 0.54, "PBEsol": 0.39, "RPBE": 0.38}}, "along [11-1]": {"carried_in_r²SCAN_by": "O as an interstitial", "activation_energy_eV": {"r²SCAN": 1.12, "PBEsol": 0.93, "RPBE": 0.9}}, "segregation_energy_eV_negative_if_bound": {"r²SCAN": -0.23, "PBEsol": -0.09, "RPBE": -0.12}, "easiest_top_over_the_lowest_state_in_the_perfect_crystal_eV": {"r²SCAN": 0.32, "PBEsol": 0.3, "RPBE": 0.26}, "easiest_direction_less_the_perfect_crystal_eV": {"r²SCAN": -0.69, "PBEsol": -0.65, "RPBE": -0.63}, "agreement": "The methods agree on the sign. In r²SCAN, PBEsol and RPBE the activation energy is lower along the boundary. They span 0.06 eV, or 9% of the largest.", "with_the_segregation_energy_counted": {"about": "That difference plus the segregation energy is the change in the activation energy of the flux of O, while it's dilute and in equilibrium with the perfect crystal. A strongly bound one soon fills its sites, and then gains less.", "easiest_direction_less_the_perfect_crystal_eV": {"r²SCAN": -0.92, "PBEsol": -0.74, "RPBE": -0.74}, "agreement": "The methods agree on the sign. In r²SCAN, PBEsol and RPBE that flux has a lower activation energy along the boundary. They span 0.18 eV, or 20% of the largest."}, "log10_rates": {"about": "The common logarithm of (kT/h) exp(−E/kT), per second, with that activation energy as E. The prefactor is assumed, and entropies and correlation are left out, so it may be off by a few powers of ten.", "at_100_C": {"easiest direction": {"r²SCAN": 5.6, "PBEsol": 7.6, "RPBE": 7.8, "spread": 2.2}, "perfect crystal": {"r²SCAN": -3.9, "PBEsol": -1.2, "RPBE": -0.8, "spread": 3.1}}, "at_400_C": {"easiest direction": {"r²SCAN": 9.1, "PBEsol": 10.2, "RPBE": 10.3, "spread": 1.2}, "perfect crystal": {"r²SCAN": 3.9, "PBEsol": 5.4, "RPBE": 5.6, "spread": 1.7}}}}, "structures": {"of": "O as an interstitial, at the boundary, relaxed in r²SCAN", "cell_A": [[5.6493, 6.9189, 0.0], [-5.6493, 6.9189, 0.0], [0.0, 0.0, 26.7754]], "boundary_at_z_A": 13.39, "symbols": "Al Al Al Al Al Al Al Al Al Al Al Al Al Al Al Al Al Al Al Al Al Al Al Al Al Al Al Al Al Al Al Al Al Al Al Al Al Al Al Al Al Al Al Al Al Al Al Al Al Al Al Al Al Al Al Al Al Al Al Al Al Al Al Al Al Al Al Al Al Al Al Al Al Al Al Al Al Al Al Al Al Al Al Al Al Al Al Al Al Al Al Al Al Al Al Al Al Al Al Al Al Al Al Al Al Al Al Al Al Al Al Al Al Al Al Al Al Al Al Al Al Al Al Al Al Al Al Al O", "lowest_form_A": [[-0.71, 11.77, 0.65], [-2.12, 9.58, 1.68], [-2.12, 13.43, 25.64], [-0.71, 8.85, 26.27], [2.12, 4.85, 0.65], [0.71, 2.66, 1.68], [0.71, 6.51, 25.64], [2.12, 1.93, 26.27], [2.12, 11.77, 0.65], [0.71, 9.58, 1.68], [0.71, 13.43, 25.64], [2.12, 8.85, 26.27], [4.94, 11.77, 0.65], [3.53, 9.58, 1.68], [3.53, 13.43, 25.64], [4.94, 8.85, 26.27], [-0.71, 7.25, 2.18], [-2.12, 11.92, 3.13], [-0.7, 9.62, 4.04], [-2.12, 7.31, 4.72], [-0.71, 11.94, 5.58], [-2.13, 9.63, 6.42], [-0.72, 7.33, 7.2], [-2.13, 11.95, 8.01], [-0.71, 9.65, 8.84], [-2.14, 7.34, 9.67], [-0.72, 11.97, 10.44], [-2.14, 9.68, 11.22], [-0.74, 7.38, 12.16], [-2.15, 11.95, 12.86], [-2.15, 9.05, 13.88], [-0.72, 11.14, 15.03], [-2.15, 13.44, 15.64], [-0.66, 8.8, 16.55], [-2.15, 11.08, 17.42], [-0.74, 13.41, 18.17], [-2.14, 8.8, 18.99], [-0.72, 11.12, 19.84], [-2.13, 13.42, 20.66], [-0.72, 8.82, 21.45], [-2.12, 11.13, 22.28], [-0.71, 13.44, 23.12], [-2.12, 8.82, 23.87], [-0.7, 11.14, 24.71], [2.12, 0.33, 2.18], [0.7, 5.01, 3.13], [2.12, 2.7, 4.03], [0.7, 0.39, 4.72], [2.11, 5.03, 5.58], [0.69, 2.71, 6.42], [2.11, 0.41, 7.2], [0.69, 5.03, 8.02], [2.09, 2.73, 8.84], [0.69, 0.42, 9.66], [2.09, 5.05, 10.44], [0.68, 2.74, 11.28], [2.09, 0.46, 12.16], [0.67, 5.04, 12.87], [0.66, 2.0, 14.0], [2.07, 4.22, 15.03], [0.7, 6.49, 15.68], [2.02, 1.89, 16.56], [0.66, 4.18, 17.44], [2.1, 6.49, 18.17], [0.67, 1.88, 19.02], [2.1, 4.2, 19.85], [0.7, 6.51, 20.66], [2.1, 1.9, 21.44], [0.7, 4.21, 22.28], [2.12, 6.52, 23.12], [0.71, 1.9, 23.87], [2.12, 4.22, 24.71], [2.12, 7.25, 2.18], [0.7, 11.92, 3.13], [2.12, 9.62, 4.03], [0.7, 7.31, 4.72], [2.11, 11.94, 5.57], [0.7, 9.63, 6.43], [2.11, 7.33, 7.21], [0.69, 11.95, 8.02], [2.11, 9.64, 8.86], [0.68, 7.34, 9.66], [2.1, 11.96, 10.45], [0.69, 9.66, 11.28], [2.1, 7.36, 12.16], [0.69, 11.96, 12.87], [0.69, 8.9, 14.02], [2.08, 11.09, 15.03], [0.65, 13.41, 15.67], [2.1, 8.77, 16.54], [0.69, 11.1, 17.44], [2.08, 13.41, 18.2], [0.7, 8.8, 19.02], [2.1, 11.12, 19.86], [0.69, 13.43, 20.65], [2.11, 8.82, 21.45], [0.7, 11.13, 22.29], [2.12, 13.44, 23.12], [0.7, 8.82, 23.87], [2.12, 11.14, 24.71], [4.94, 7.25, 2.18], [3.53, 11.93, 3.13], [4.94, 9.62, 4.03], [3.53, 7.31, 4.72], [4.94, 11.94, 5.57], [3.52, 9.63, 6.43], [4.93, 7.33, 7.21], [3.52, 11.95, 8.02], [4.92, 9.65, 8.86], [3.51, 7.35, 9.67], [4.92, 11.96, 10.45], [3.51, 9.66, 11.3], [4.92, 7.36, 12.16], [3.5, 11.99, 12.9], [3.5, 8.88, 14.05], [4.91, 11.09, 15.04], [3.5, 13.25, 15.77], [4.9, 8.77, 16.54], [3.5, 11.05, 17.46], [4.93, 13.41, 18.2], [3.51, 8.79, 19.02], [4.92, 11.12, 19.87], [3.52, 13.43, 20.66], [4.93, 8.82, 21.45], [3.53, 11.13, 22.29], [4.94, 13.44, 23.12], [3.53, 8.82, 23.88], [4.95, 11.14, 24.71], [-2.15, 8.16, 15.55]], "top_of_the_easiest_route_A": [[-0.71, 11.77, 0.65], [-2.12, 9.58, 1.68], [-2.12, 13.43, 25.64], [-0.71, 8.85, 26.27], [2.12, 4.85, 0.65], [0.71, 2.66, 1.68], [0.71, 6.51, 25.64], [2.12, 1.93, 26.27], [2.12, 11.77, 0.65], [0.71, 9.58, 1.68], [0.71, 13.43, 25.64], [2.12, 8.85, 26.27], [4.94, 11.77, 0.65], [3.53, 9.58, 1.68], [3.53, 13.43, 25.64], [4.94, 8.85, 26.27], [-0.72, 7.24, 2.2], [-2.14, 11.9, 3.14], [-0.73, 9.57, 4.04], [-2.15, 7.25, 4.74], [-0.75, 11.87, 5.58], [-2.17, 9.54, 6.43], [-0.77, 7.24, 7.23], [-2.19, 11.84, 8.02], [-0.79, 9.52, 8.87], [-2.2, 7.22, 9.7], [-0.81, 11.81, 10.43], [-2.26, 9.5, 11.36], [-0.83, 7.25, 12.3], [-2.18, 11.83, 12.86], [-2.12, 8.94, 14.15], [-0.68, 11.25, 15.09], [-2.04, 13.55, 15.59], [-0.64, 8.9, 16.57], [-2.08, 11.22, 17.46], [-0.66, 13.51, 18.16], [-2.08, 8.88, 19.03], [-0.68, 11.2, 19.86], [-2.08, 13.5, 20.64], [-0.67, 8.88, 21.46], [-2.09, 11.18, 22.29], [-0.69, 13.48, 23.12], [-2.1, 8.85, 23.88], [-0.68, 11.15, 24.71], [2.1, 0.32, 2.2], [0.69, 4.98, 3.14], [2.1, 2.65, 4.04], [0.67, 0.34, 4.74], [2.08, 4.95, 5.58], [0.66, 2.62, 6.43], [2.06, 0.31, 7.22], [0.64, 4.93, 8.02], [2.05, 2.61, 8.86], [0.62, 0.29, 9.68], [2.04, 4.92, 10.45], [0.6, 2.62, 11.23], [1.98, 0.24, 12.2], [0.66, 4.93, 12.86], [0.54, 2.31, 13.9], [2.13, 4.26, 15.09], [0.78, 6.62, 15.6], [2.17, 2.01, 16.66], [0.73, 4.3, 17.46], [2.15, 6.6, 18.16], [0.72, 1.96, 19.03], [2.15, 4.28, 19.86], [0.74, 6.58, 20.66], [2.14, 1.96, 21.46], [0.73, 4.26, 22.29], [2.15, 6.56, 23.12], [0.72, 1.94, 23.88], [2.14, 4.24, 24.71], [2.1, 7.24, 2.19], [0.68, 11.9, 3.14], [2.1, 9.56, 4.04], [0.67, 7.25, 4.74], [2.08, 11.88, 5.58], [0.64, 9.54, 6.43], [2.05, 7.23, 7.22], [0.64, 11.84, 8.02], [2.04, 9.53, 8.85], [0.62, 7.21, 9.7], [2.02, 11.83, 10.43], [0.58, 9.49, 11.28], [2.0, 7.27, 12.26], [0.62, 11.71, 12.8], [0.69, 9.01, 14.04], [2.13, 11.23, 15.08], [0.86, 13.64, 15.43], [2.18, 8.88, 16.53], [0.74, 11.2, 17.46], [2.13, 13.51, 18.18], [0.75, 8.89, 19.01], [2.15, 11.19, 19.87], [0.73, 13.49, 20.67], [2.15, 8.88, 21.45], [0.74, 11.17, 22.29], [2.14, 13.48, 23.13], [0.73, 8.85, 23.88], [2.14, 11.15, 24.71], [4.93, 7.24, 2.2], [3.51, 11.9, 3.13], [4.92, 9.57, 4.04], [3.5, 7.25, 4.74], [4.9, 11.87, 5.59], [3.48, 9.54, 6.43], [4.88, 7.23, 7.22], [3.46, 11.85, 8.02], [4.86, 9.53, 8.85], [3.43, 7.22, 9.67], [4.86, 11.85, 10.45], [3.4, 9.53, 11.26], [4.76, 7.22, 12.12], [3.48, 11.78, 12.84], [3.48, 8.98, 14.01], [4.92, 11.26, 15.11], [3.64, 13.52, 15.82], [5.02, 8.88, 16.51], [3.56, 11.18, 17.47], [4.99, 13.52, 18.22], [3.56, 8.87, 19.0], [4.97, 11.19, 19.87], [3.56, 13.5, 20.65], [4.96, 8.88, 21.45], [3.56, 11.18, 22.29], [4.97, 13.48, 23.13], [3.55, 8.86, 23.87], [4.96, 11.16, 24.71], [1.52, 0.77, 13.92]]}, "run_times": ["search for forms and paths on the learned potential PET-MAD, 21 runs (108 to 129 atoms): 3 to 1,961 s each on 8 vCPUs (AMD EPYC, Intel Xeon).", "search for forms and paths on the learned potential PET-MAD (129 atoms): 3,506 s on 16 vCPUs (AMD EPYC).", "r²SCAN relaxations of forms, paths and saddles in the DFT code, 34 runs (108 to 129 atoms): 69 to 2,437 s each on 8 vCPUs (AMD EPYC).", "r²SCAN single point, with a search for lower electronic states, in the DFT code, 12 runs (128 to 129 atoms): 17 to 21 s each on one H200.", "PBEsol stresses of the perfect crystal, for its lattice, in the DFT code (1 atoms): 4 s on 16 vCPUs (AMD EPYC).", "PBEsol single point, with a search for lower electronic states, in the DFT code, 4 runs (108 to 129 atoms): 12 to 19 s each on one H200.", "RPBE stresses of the perfect crystal, for its lattice, in the DFT code (1 atoms): 4 s on 16 vCPUs (AMD EPYC).", "RPBE single point, with a search for lower electronic states, in the DFT code, 6 runs (108 to 129 atoms): 12 to 20 s each on one H200.", "r²SCAN single point, with a search for lower electronic states, in the DFT code, 3 runs (129 atoms): 18 to 27 s each on one H100.", "PBEsol single point, with a search for lower electronic states, in the DFT code, 3 runs (129 atoms): 15 to 22 s each on one H100.", "RPBE single point, with a search for lower electronic states, in the DFT code (129 atoms): 18 s on one H100.", "r²SCAN single point, with a search for lower electronic states, in the DFT code, 2 runs (108 to 128 atoms): 71 to 169 s each on 16 vCPUs (AMD EPYC).", "PBEsol single point, with a search for lower electronic states, in the DFT code (128 atoms): 87 s on 16 vCPUs (AMD EPYC).", "RPBE single point, with a search for lower electronic states, in the DFT code (128 atoms): 119 s on 16 vCPUs (AMD EPYC).", "r²SCAN single point, with a search for lower electronic states, in the DFT code, 3 runs (108 to 109 atoms): 133 to 138 s each on 8 vCPUs (AMD EPYC).", "PBEsol single point, with a search for lower electronic states, in the DFT code, 3 runs (108 to 109 atoms): 65 to 68 s each on 8 vCPUs (AMD EPYC).", "RPBE single point, with a search for lower electronic states, in the DFT code, 3 runs (108 to 109 atoms): 69 to 82 s each on 8 vCPUs (AMD EPYC)."]}